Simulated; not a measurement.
{"formula": "Na2IrH2F8", "space_group": "C2/m", "property": "orbital make-up of the electronic states", "method": {"name": "r²SCAN, with Löwdin's projections of the states", "program": "our DFT code", "known_error": "In our tests on 61 crystals, our DFT code and VASP agreed within 0.05 eV on a centre and 1 point on a share nine times in ten, but another choice of orbitals often changes a share by 10 to 60% of itself, and typically moves a centre by 0.1 eV, or by 0.3 for an early metal's d and 0.7 for a metal's p."}, "notes": ["Our DFT code projects the states on free atoms' orbitals, made orthogonal by Löwdin's method, and our own script averages over energy, so counts and shares are approximate.", "A shell's centre is the mean energy of the middle 80% of its filled states, over all its element's atoms, and its marks are the means around their 10% and 90% points. Its count includes its share of the bonds, so a formally empty shell has one too.", "What a shell has below the lowest energy that is counted, as in the 2s bands of N, O and F, is left out, so its count can be short.", "Energies are from the valence-band top, and states are counted down to −12 eV. A shell may have gaps between its marks, so its centre is a mean and needn't be a level. Weight in a distant band can pull a mark far out, and the centre too.", "The shares of the highest filled and the lowest empty state are means over any states that are degenerate with them. Those within 0.3 eV can differ, since a flatter band nearby can outweigh that state.", "The rest of the states lies in shells that aren't named, such as most elements' outer s, or in no orbital, as between the atoms. Most metals' empty p shells aren't projected on, so their neighbours' counts and shares take in part of that weight.", "These states are calculated without spin–orbit coupling, which would split Ir 5d.", "The remaining notes are on the crystal's structure and ground state.", "With spin–orbit coupling a gap in r²SCAN is usually too narrow, so it needn't be nearer the real one than the gap without.", "The magnetic orders were compared without spin–orbit coupling, which is strong on Ir, and can change which is lowest.", "r²SCAN can choose the wrong magnetic order, or give one to a crystal that really has none."], "caution": "The crystal's structure or ground state is in some doubt; see the notes after the results.", "values": {"filled_shells": {"Ir 5d": {"electrons_per_atom": 6.4, "centre_eV": -3.15, "lower_mark_eV": -7.0, "upper_mark_eV": -0.1}, "H 1s": {"electrons_per_atom": 0.3, "centre_eV": -8.1, "lower_mark_eV": -8.3, "upper_mark_eV": -7.0}, "F 2p": {"electrons_per_atom": 5.6, "centre_eV": -4.52, "lower_mark_eV": -7.1, "upper_mark_eV": -3.1}}, "shares_within_0.3_eV_of_the_valence_band_top_percent": {"Ir 5d": 68, "F 2p": 30, "the rest": 1}, "shares_within_0.3_eV_of_the_conduction_band_bottom_percent": {"Ir 5d": 71, "F 2p": 28, "the rest": 1}, "shares_of_the_highest_filled_state_percent": {"Ir 5d": 67, "F 2p": 33, "the rest": 1}, "shares_of_the_lowest_empty_state_percent": {"Ir 5d": 71, "F 2p": 27, "the rest": 1}, "other_spins_edge_below_the_valence_band_top_eV": 0.26, "other_spins_edge_above_the_conduction_band_bottom_eV": 2.3, "top_and_bottom_have_opposite_spins": false}, "structure": {"cell": {"a": 7.352, "b": 8.032, "c": 5.506, "beta": 114.43}, "sites": [["Na", "4g", 0, 0.2643, 0], ["Ir", "2c", 0, 0, 0.5], ["H", "4i", 0.352, 0, 0.2764], ["F", "4i", 0.1438, 0, 0.263], ["F", "4i", 0.4675, 0, 0.2355], ["F", "8j", 0.1643, 0.1693, 0.7367]], "relaxed_in": "r²SCAN", "starting_structure": "a guess, made by putting other elements into another crystal's structure, and relaxing or resizing it with learned potentials"}, "ground_state": {"method": "r²SCAN", "program": "our DFT code", "energy_above_hull_meV_per_atom": 0, "magnetic_order": "ferromagnetic", "kind_of_order_is_decided_in_this_method": false}, "notes_on_the_results": {"notes": ["The remaining notes are on the crystal's structure and ground state.", "The magnetic order is undecided, since the lowest states are too close to rank with confidence.", "The gap depends on the order: in r²SCAN and on the same k-points, another state, with opposed spins and no net moment, has a gap that is 0.06 eV wider.", "Without a U, the gap in r²SCAN of a compound with moments on an open d shell can be several times too narrow."]}, "run_times": {"this_property": ["Our DFT code, r²SCAN single point with density of states (13 atoms, 6×6×6 k-mesh, 11×11×11 k-mesh for the density of states, spin-polarised): 44 s on 16 vCPUs (Intel Xeon)."]}}